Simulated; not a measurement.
{"formula": "Ca2Sc3Ge4", "space_group": "Pnma", "property": "Bader charges", "method": {"name": "r²SCAN, with Bader's analysis of the density", "program": "our DFT code", "known_error": "In our tests on over 100 crystals, our DFT code's and VASP's mean charges of an element differed by 0.01 e in the median, and by about 0.3 e at most, in perchlorates, where our DFT code's match a calculation with all the electrons."}, "notes": ["Sites are numbered by element in the order of the structure's list, and are given only where an element's atoms differ by 0.05 e or more.", "A Bader charge is not an oxidation state: in a salt it's usually smaller, and in an alloy it also counts how the atoms share the space.", "Our own script averages the atoms' charges, and gives any maximum of the density on a bond between two like atoms of a non-metal or metalloid to those atoms.", "Electrons between the atoms, as in an electride, count as an atom's unless the density has a maximum there."], "structure": {"cell": {"a": 7.172, "b": 14.337, "c": 7.595}, "sites": [["Ca", "8d", 0.0096, 0.094, 0.178], ["Sc", "4c", 0.3465, 0.25, 0.009], ["Sc", "8d", 0.1792, 0.1242, 0.6679], ["Ge", "4c", 0.2175, 0.25, 0.3744], ["Ge", "4c", 0.48, 0.25, 0.631], ["Ge", "8d", 0.1554, 0.543, 0.4616]], "relaxed_in": "r²SCAN", "starting_structure": "a guess, made by putting other elements into another crystal's structure, and relaxing or resizing it with learned potentials"}, "values": {"mean_charges_e": {"Ca": 1.35, "Sc": 1.5, "Ge": -1.8}, "charges_of_unlike_sites_e": {"Ge1": -1.77, "Ge2": -1.86, "Ge3": -1.78}, "mean_basin_volumes_Å3": {"Ca": 14.3, "Sc": 12.4, "Ge": 32.3}}, "ground_state": {"method": "r²SCAN", "program": "our DFT code", "energy_above_hull_meV_per_atom": 0, "magnetic_order": "none"}, "run_times": {"this_property": ["Our DFT code, r²SCAN single point with Bader charges (36 atoms, 144 k-points): 63 s on 16 vCPUs (Intel Xeon)."]}}